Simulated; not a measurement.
{"formula": "Fr3IBr2", "space_group": "P-3m1", "property": "orbital make-up of the electronic states", "method": {"name": "r²SCAN+rVV10, with Löwdin's projections of the states", "program": "our DFT code", "known_error": "In our tests on 61 crystals, our DFT code and VASP agreed within 0.05 eV on a centre and 1 point on a share nine times in ten, but another choice of orbitals often changes a share by 10 to 60% of itself, and typically moves a centre by 0.1 eV, or by 0.3 for an early metal's d and 0.7 for a metal's p."}, "notes": ["Our DFT code projects the states on free atoms' orbitals, made orthogonal by Löwdin's method, and our own script averages over energy, so counts and shares are approximate.", "A shell's centre is the mean energy of the middle 80% of its filled states, over all its element's atoms, and its marks are the means around their 10% and 90% points. Its count includes its share of the bonds, so a formally empty shell has one too.", "Energies are from the valence-band top, and states are counted down to −17 eV. A shell may have gaps between its marks, so its centre is a mean and needn't be a level. Weight in a distant band can pull a mark far out, and the centre too.", "The shares of the highest filled and the lowest empty state are means over any states that are degenerate with them. Those within 0.3 eV can differ, since a flatter band nearby can outweigh that state.", "These states are calculated without spin–orbit coupling, which would split Br 4p and I 5p.", "The remaining notes are on the crystal's structure and ground state.", "Nearly all the compounds of Fr from which the hull is built are copies of like elements' compounds, so a missing competing phase is likelier than usual.", "The gap of a halide in r²SCAN+rVV10 is typically 25 to 35% too narrow, by our tests.", "With spin–orbit coupling a gap in r²SCAN+rVV10 is usually too narrow, so it needn't be nearer the real one than the gap without."], "caution": "Some of these results are doubtful; see the notes after them.", "structure": {"cell": {"a": 5.317, "c": 12.995}, "sites": [["Fr", "1a", 0, 0, 0], ["Fr", "2d", "1/3", "2/3", 0.3169], ["I", "1b", 0, 0, 0.5], ["Br", "2d", "1/3", "2/3", 0.8417]], "relaxed_in": "r²SCAN+rVV10", "starting_structure": "a guess, made by putting other elements into another crystal's structure, with its cell estimated from like compounds, by learned potentials and a fit to DFT's volumes"}, "values": {"filled_shells": {"I 5p": {"electrons_per_atom": 5.7, "centre_eV": -0.18, "lower_mark_eV": -0.6, "upper_mark_eV": 0.0}, "Br 4p": {"electrons_per_atom": 5.8, "centre_eV": -0.73, "lower_mark_eV": -1.1, "upper_mark_eV": -0.5}}, "shares_within_0.3_eV_of_the_valence_band_top_percent": {"I 5p": 84, "Br 4p": 11, "the rest": 5}, "shares_within_0.3_eV_of_the_conduction_band_bottom_percent": {"Br 4p": 1, "I 5p": 1, "the rest": 98}, "shares_of_the_highest_filled_state_percent": {"I 5p": 94, "Br 4p": 4, "the rest": 2}, "shares_of_the_lowest_empty_state_percent": {"the rest": 100}}, "ground_state": {"method": "r²SCAN+rVV10", "program": "our DFT code", "energy_above_hull_meV_per_atom": 58, "magnetic_order": "none"}, "notes_on_the_results": {"notes": ["The rest of the states lies in shells that aren't named, such as most elements' outer s, or in no orbital, as between the atoms. At the conduction-band bottom it is so large that the named shells are a poor description. Most metals' empty p shells aren't projected on, so their neighbours' counts and shares take in part of that weight."]}, "run_times": {"this_property": ["Our DFT code, r²SCAN+rVV10 single point with density of states (6 atoms, 108 k-points, 720-point k-mesh for the density of states): 16 s on 16 vCPUs (Intel Xeon)."]}}